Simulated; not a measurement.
{"formula": "Nb2PdTe5", "space_group": "C2/m", "property": "orbital make-up of the electronic states", "method": {"name": "r²SCAN+rVV10, with Löwdin's projections of the states", "program": "our DFT code", "known_error": "In our tests on 61 crystals, our DFT code and VASP agreed within 0.05 eV on a centre and 1 point on a share nine times in ten, but another choice of orbitals often changes a share by 10 to 60% of itself, and typically moves a centre by 0.1 eV, or by 0.3 for an early metal's d and 0.7 for a metal's p."}, "notes": ["Our DFT code projects the states on free atoms' orbitals, made orthogonal by Löwdin's method, and our own script averages over energy, so counts and shares are approximate.", "A shell's centre is the mean energy of the middle 80% of its filled states, over all its element's atoms, and its marks are the means around their 10% and 90% points. Its count includes its share of the bonds, so a formally empty shell has one too.", "Energies are from the Fermi level, and states are counted down to −12 eV, or −17 for Nb 4d, Te 5s and Te 5p. A shell may have gaps between its marks, so its centre is a mean and needn't be a level. Weight in a distant band can pull a mark far out, and the centre too.", "Densities of states are of both spins, and are converged to about 5%, except beside narrow peaks and in dips. Those at the Fermi level are averaged over about 0.1 eV, so beside a steep edge they take in its tail.", "The rest of the states lies in shells that aren't named, such as most elements' outer s, or in no orbital, as between the atoms. Most metals' empty p shells aren't projected on, so their neighbours' counts and shares take in part of that weight.", "These states are calculated without spin–orbit coupling, which would split Te 5p."], "structure": {"cell": {"a": 13.805, "b": 3.647, "c": 16.569, "beta": 100.18}, "sites": [["Pd", "2a", 0, 0, 0], ["Pd", "2c", 0, 0, 0.5], ["Nb", "4i", 0.1494, 0, 0.3767], ["Nb", "4i", 0.4246, 0, 0.8202], ["Te", "4i", 0.0773, 0, 0.868], ["Te", "4i", 0.1738, 0, 0.0937], ["Te", "4i", 0.2484, 0, 0.7081], ["Te", "4i", 0.3496, 0, 0.4882], ["Te", "4i", 0.4969, 0, 0.3229]], "relaxed_in": "r²SCAN+rVV10", "starting_structure": "a guess, made by putting other elements into another crystal's structure, and relaxing or resizing it with learned potentials"}, "values": {"filled_shells": {"Pd 4d": {"electrons_per_atom": 9.3, "centre_eV": -2.97, "lower_mark_eV": -4.7, "upper_mark_eV": -1.5}, "Nb 4d": {"electrons_per_atom": 4.3, "centre_eV": -2.46, "lower_mark_eV": null, "upper_mark_eV": -0.5}, "Te 5s": {"electrons_per_atom": 1.8, "centre_eV": -11.45, "lower_mark_eV": -12.6, "upper_mark_eV": -7.2}, "Te 5p": {"electrons_per_atom": 4.1, "centre_eV": -3.13, "lower_mark_eV": -5.4, "upper_mark_eV": -1.0}}, "states_at_the_fermi_level_per_eV_per_atom": 0.34, "mean_states_per_eV_per_atom_in_ranges_from_the_fermi_level": {"−1.5 to 0 eV": 0.69, "−0.3 to 0 eV": 0.48, "0 to 0.3 eV": 0.31, "0 to 1.5 eV": 0.39}, "shares_at_the_fermi_level_percent": {"Nb 4d": 51, "Te 5p": 35, "Pd 4d": 8, "Te 5s": 2, "the rest": 4}, "states_at_the_fermi_level_per_eV_per_atom_of_its_element": {"Pd 4d": 0.23, "Nb 4d": 0.69, "Te 5s": 0.011, "Te 5p": 0.19}}, "ground_state": {"method": "r²SCAN+rVV10", "program": "our DFT code", "energy_above_hull_meV_per_atom": 18, "magnetic_order": "none"}, "notes_on_the_results": {"notes": ["Part of Nb 4d lies far down, among the s bands, which pull its lower mark down to −7.0 eV, so that isn't given as a value.", "Within 1.5 eV of the Fermi level the density of states, per eV and atom and averaged over about 0.1 eV, is highest (1.12) at the lower end of that range. Within 1.5 eV of the Fermi level it is lowest (0.25) at +0.45 eV."]}, "run_times": {"this_property": ["Our DFT code, r²SCAN+rVV10 single point with density of states (16 atoms, 300 k-points, 1,444-point k-mesh for the density of states): 3.4 min on 16 vCPUs (Intel Xeon)."]}}